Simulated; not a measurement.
{"formula": "Zr2Mn", "space_group": "P-3m1", "property": "magnetic ground state among collinear orders", "method": {"name": "r²SCAN", "program": "dft", "known_error": "On metals of V to Ni other than oxides and halides in our tests, it told rightly whether a magnet has a net moment or is an antiferromagnet in 82 of 96, made strong magnets' net moments 14% too large on average, and gave moments to 13 of 22 that have no magnetic order. Its competing phases and elements may have used any of our builds. Put on one zero, their energies agreed within 0.13 meV per atom in nine of ten, but about one magnetic run in fifty ended in another state."}, "notes": ["The moments are spins alone, and a site's is that within a sphere whose radius is about 0.4 of its atom's shortest bond.", "Plain r²SCAN's moments in the antiferromagnetic metals that we tested were about right where the measured ones are large, but 1 to 2 μB too high where those are about 2 μB or less. Plain r²SCAN also gives moments, small or large, to many metals that have no magnetic order.", "r²SCAN's large moments on Mn made several metals' volumes over 5% too large in our tests."], "caution": "Some of these results are doubtful; see the notes after them.", "structure": {"cell": {"a": 4.811, "c": 3.041}, "sites": [["Zr", "2d", "1/3", "2/3", 0.2773], ["Mn", "1a", 0, 0, 0]], "relaxed_in": "r²SCAN", "starting_structure": "a guess, made by putting other elements into a known structure and scaling its cell"}, "values": {"magnetic_order": "antiferromagnetic", "kind_of_order_is_decided_in_this_method": true, "net_moment_μB_per_formula_unit": 0.0, "site_moments_μB": {"Zr": [0.25, -0.25], "Mn": [3.79, -3.79]}, "list_of_orders": [{"order": "parallel spins on Mn with Zr opposed", "energy_meV_per_magnetic_atom": 0}, {"order": "the ground state's order (spins opposed in all of the Mn–Mn pairs at 3.08 Å and none at 4.86 Å)", "energy_meV_per_magnetic_atom": 4.3}, {"order": "spins opposed in half of the Mn–Mn pairs at 3.08 Å and none at 4.86 Å", "energy_meV_per_magnetic_atom": 69}, {"order": "spins opposed in half of the Mn–Mn pairs at 3.08 Å and 2/3 at 4.86 Å", "energy_meV_per_magnetic_atom": 101}]}, "ground_state": {"method": "r²SCAN", "program": "dft", "energy_above_hull_meV_per_atom": 169}, "notes_on_the_results": {"notes": ["By their coarse meshes of k-points, the list's energies can be several meV off.", "Another structure of this formula, one built by analogy in space group Fd-3m, lies 115 meV per atom below the crystal.", "Spins are opposed in all of the Mn–Mn pairs at 3.04 Å. The spins form alternating (001) layers, 3.0 Å apart.", "This is the lowest state found from seven collinear starts. The list's distances and energies, per Mn, are from rougher runs with fewer k-points, on the structure relaxed from parallel spins. With the two compared states relaxed and with the full k-points, this state lies 91 meV per Mn below the state whose large Mn spins are parallel. The list leaves out further states, from +112 up.", "This order ends lower than in the list, after a relaxation that strains the crystal by up to 1.2% and shifts atoms by up to 0.10 Å."]}}